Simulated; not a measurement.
{"series": "Thermal ALD from Ni(acac)2 and AlI3 and then H2", "what_changes": "the film or its face", "about": "These values are gathered from the members' own records, and the series may have further members that aren't given here. A pair of members is compared in the methods that have both. The methods disagree on it if two put it in opposite orders, each by more than any stated margin, and it's otherwise too close to tell if one is within that margin. Signs are counted likewise. A percentage is null where the mean size is within the margin. Agreement between methods doesn't show that they're right.", "quantities": [{"quantity": "the lowest temperature at which one dose of the precursor by itself leaves a C atom a nm² in broken ligands, in K", "methods_and_checks": ["Our own mean-field simulations of thermal ALD on one face of the film, every 25 °C from 50 to 650 °C, with rate constants from plane-wave DFT: rev-vdW-DF2's structures and vibrations, and each functional's single points. Doses are 10 Pa of the precursor for 2 s and 100 Pa of each co-reactant for 10 s. optB88-vdW is close kin to rev-vdW-DF2, and RPBE has no dispersion, which can give a molecule a false barrier to landing. The model has only the film's own surface and buries free carbon only where a quantity says so, so it can miss the decomposition that ends a real window. It assumes that by-products never return, so that an uphill cycle can run, that a dose of Si or B limits itself, and that just one layer of a compound film can react in a cycle, and mixes freely. It also assumes that H and a co-reactant's own species don't crowd the precursor's, though in DFT's layers they do. Many windows rest on that, so a note gives rev-vdW-DF2's value with shared crowding where it differs. Each cycle has its own list of steps, whose choice can change a carbon-bearing precursor's growth hundreds of times, and decide whether there is any. A full layer can jam, since a step's products need their whole size in it, which can give a false lack of growth. Growth can be very sensitive to those sizes: making one residue 7% smaller cut one cycle's a hundredfold, and giving fragments that differ only in H their own sizes, in place of one, moved some onsets by over 200 K, in several functionals alike. Growth counts as the film's where it's near its composition, the precursor doesn't go on depositing with its residues, and no one foreign solid stays favoured, with over one atom a nm² of its foreign elements on the face, through all the doses (in unlimited growth, the precursor's) of the last cycle, or of most of the last ones where they swing. One usually is after some dose, so a real film may be impure. Growth doesn't count as self-limited where a longer dose of the precursor, or of a co-reactant with Al or Zn, was found to raise the deposit steeply, to several layers. All four functionals put every checked deposition from a halide, a carbonyl or RuO4 too far uphill, by about half of its enthalpy's mean size, so a lack of growth, or etching, may be false even where they agree. This model missed our pass mark against published processes (70% of each outcome right, and temperatures within 50 K, better than guessing their median and 75% in order). So did an earlier version, whose cases guided its changes. It ran at its own doses, on flat faces, and is fitted to no case, but wasn't built blind to any. Growth counted, self-limited or not, at any temperature that the paper tried, unless one foreign solid stayed favoured. The figures are rev-vdW-DF2's. Its new cases are too few for a pass. Of 6 processes that grew the metal, it grew it in 3, but all of those are just old cases with one more dose. In 6 that grew an oxide or a nitride, it grew no metal, but nothing else either. For 7 precursors, its temperatures of decomposition were a mean 219 K from the published ones (42% of the absolute temperature; +162 K with its sign), or 120 K (23%; +40 K) if their carbon can become graphite, against 85 K for guessing their median. Many of the published ones are only upper bounds, and one is disputed. On the old cases, which are no test of the changes, it grew the metal in 19 of the 24 that did (RPBE in 4, and rev-vdW-DF2 in 2 if every adsorbate crowds every other), and wrongly in 3 of the 11 that didn't. It was off by 78 K (16%; +58 K) in 18 lowest reported temperatures of growth, against 47 K for guessing, and by 267 K (50%; +255 K) in 8 of decomposition, or 126 K (24%; +37 K) with graphite, against 86 K. Temperatures outside 50 to 650 °C count as those ends, and without graphite 9 of the 15 precursors didn't decompose below 650 °C. Most of the processes that grew the metal burn the ligands of Ru, Rh or Ir, and none confirms the model's growth from a chloride, or of a silicide or an aluminide. The model also missed our pass mark on published processes for Co, Cu, Ni, Pt, W and four nitrides, with no silicide or aluminide among them. They were listed beforehand, but the model was then changed after runs on closely related cycles, and a few weren't calculated. In rev-vdW-DF2 it grew the metal in 13 of 15 that did (7 if every adsorbate crowds every other, and 4 in RPBE), though two of those were only a Cu precursor's own decomposition. The count stayed at 13 until more of nitrogen's steps were added, which made it 14, but that came after these results had been seen, so the gain is no test. It grew the metal in just 2 of 12 more that had been set aside as poorer tests. It grew a conducting nitride in 2 of 10 that did, and only from 450 °C. Of 28 that gave an oxide, another nitride or nothing, it wrongly grew the conductor in 11 (4 with that crowding), and nothing in 14. With O₂ or O₃ as the only co-reactant, all 12 processes of Co, Cu, Ni and W really gave oxides, but it gave the metal in 7. It was off by a mean 122 K (23% of the absolute temperature; +89 K with its sign) in 11 lowest reported temperatures of growth, most of all on the nitrides, against 79 K for guessing their median. In 11 temperatures of decomposition, many only bounds and none on Cu or Ni, it was off by 264 K (51%; +264 K), or 135 K (26%; +84 K) with graphite, against 66 K. Those figures count as 650 °C the 2 that didn't grow below that, and the 7 that didn't decompose (1 with graphite)."], "members": [{"member": "NiAl(100)", "note": "Perhaps lower in rev-vdW-DF2, r²SCAN+rVV10, optB88-vdW and RPBE. As the precursor lands, a ligand already lets go of much of its hold on the metal, so its binding includes that, and its first barriers aren't those of the whole molecule. Whether a search finds such a form is partly chance, and can make similar precursors' binding differ by over 2 eV. The precursor's carbon has no sink in the model's main runs, so any that stays shuts the face, and limits the growth by assumption. A lack of deposition by the precursor alone, or a window's upper end, is therefore no sign that it's stable. In the other limit, if its carbon can also become graphite with no barrier, which may be too easy, the precursor alone still stops up to 650 °C in rev-vdW-DF2. Other residues, or fragments that don't reach bare C, can still shut the face, so that is no sign of stability either. Near or below the simulated amounts of O*, DFT's layers rebuild the face or react, so their saturation is unsure, and a real face may go on reacting.", "rev-vdW-DF2": 323.0, "r²SCAN+rVV10": 323.0, "optB88-vdW": 323.0, "RPBE": 323.0}, {"member": "NiAl(110)", "note": "None up to 923 K in RPBE. Perhaps lower in rev-vdW-DF2, r²SCAN+rVV10 and optB88-vdW. The precursor's carbon has no sink in the model's main runs, so any that stays shuts the face, and limits the growth by assumption. A lack of deposition by the precursor alone, or a window's upper end, is therefore no sign that it's stable. In the other limit, if its carbon can also become graphite with no barrier, which may be too easy, the precursor alone still stops up to 650 °C in rev-vdW-DF2. Other residues, or fragments that don't reach bare C, can still shut the face, so that is no sign of stability either. Near or below the simulated amounts of O*, DFT's layers rebuild the face or react, so their saturation is unsure, and a real face may go on reacting.", "rev-vdW-DF2": 323.0, "r²SCAN+rVV10": 323.0, "optB88-vdW": 323.0}, {"member": "Ni₂Al₃(10-11)", "note": "Perhaps lower in rev-vdW-DF2, r²SCAN+rVV10, optB88-vdW and RPBE. As the precursor lands, a ligand already lets go of much of its hold on the metal, so its binding includes that, and its first barriers aren't those of the whole molecule. Whether a search finds such a form is partly chance, and can make similar precursors' binding differ by over 2 eV. The precursor's carbon has no sink in the model's main runs, so any that stays shuts the face, and limits the growth by assumption. A lack of deposition by the precursor alone, or a window's upper end, is therefore no sign that it's stable. In the other limit, if its carbon can also become graphite with no barrier, which may be too easy, the precursor alone still stops up to 650 °C in rev-vdW-DF2. Other residues, or fragments that don't reach bare C, can still shut the face, so that is no sign of stability either. Near or below the simulated amounts of O*, DFT's layers rebuild the face or react, so their saturation is unsure, and a real face may go on reacting.", "rev-vdW-DF2": 323.0, "r²SCAN+rVV10": 323.0, "optB88-vdW": 323.0, "RPBE": 323.0}], "agreement": {"margin": 25.0, "all methods but RPBE": {"on_each_member's_sign": {"agree": 3, "disagree": 0}, "on_each_pair's_order": {"agree": 0, "disagree": 0, "too_close_to_tell": 3}}, "all methods": {"on_each_member's_sign": {"agree": 3, "disagree": 0}, "on_each_pair's_order": {"agree": 0, "disagree": 0, "too_close_to_tell": 3}}, "r²SCAN+rVV10 against rev-vdW-DF2": {"on_each_member's_sign": {"agree": 3, "disagree": 0}, "on_each_pair's_order": {"agree": 0, "disagree": 0, "too_close_to_tell": 3}, "mean_difference": 0.0, "mean_absolute_difference_as_percent_of_the_mean_size": 0.0, "mean_absolute_difference_in_changes_between_members_as_percent_of_their_mean_size": null}, "optB88-vdW against rev-vdW-DF2": {"on_each_member's_sign": {"agree": 3, "disagree": 0}, "on_each_pair's_order": {"agree": 0, "disagree": 0, "too_close_to_tell": 3}, "mean_difference": 0.0, "mean_absolute_difference_as_percent_of_the_mean_size": 0.0, "mean_absolute_difference_in_changes_between_members_as_percent_of_their_mean_size": null}, "RPBE against rev-vdW-DF2": {"on_each_member's_sign": {"agree": 2, "disagree": 0}, "on_each_pair's_order": {"agree": 0, "disagree": 0, "too_close_to_tell": 1}, "mean_difference": 0.0, "mean_absolute_difference_as_percent_of_the_mean_size": 0.0, "mean_absolute_difference_in_changes_between_members_as_percent_of_their_mean_size": null}}}, {"quantity": "the width of the film's window of self-limited growth up to 400 °C, in K (25 for each temperature in it)", "methods_and_checks": ["Our own mean-field simulations of thermal ALD on one face of the film, every 25 °C from 50 to 650 °C, with rate constants from plane-wave DFT: rev-vdW-DF2's structures and vibrations, and each functional's single points. Doses are 10 Pa of the precursor for 2 s and 100 Pa of each co-reactant for 10 s. optB88-vdW is close kin to rev-vdW-DF2, and RPBE has no dispersion, which can give a molecule a false barrier to landing. The model has only the film's own surface and buries free carbon only where a quantity says so, so it can miss the decomposition that ends a real window. It assumes that by-products never return, so that an uphill cycle can run, that a dose of Si or B limits itself, and that just one layer of a compound film can react in a cycle, and mixes freely. It also assumes that H and a co-reactant's own species don't crowd the precursor's, though in DFT's layers they do. Many windows rest on that, so a note gives rev-vdW-DF2's value with shared crowding where it differs. Each cycle has its own list of steps, whose choice can change a carbon-bearing precursor's growth hundreds of times, and decide whether there is any. A full layer can jam, since a step's products need their whole size in it, which can give a false lack of growth. Growth can be very sensitive to those sizes: making one residue 7% smaller cut one cycle's a hundredfold, and giving fragments that differ only in H their own sizes, in place of one, moved some onsets by over 200 K, in several functionals alike. Growth counts as the film's where it's near its composition, the precursor doesn't go on depositing with its residues, and no one foreign solid stays favoured, with over one atom a nm² of its foreign elements on the face, through all the doses (in unlimited growth, the precursor's) of the last cycle, or of most of the last ones where they swing. One usually is after some dose, so a real film may be impure. Growth doesn't count as self-limited where a longer dose of the precursor, or of a co-reactant with Al or Zn, was found to raise the deposit steeply, to several layers. All four functionals put every checked deposition from a halide, a carbonyl or RuO4 too far uphill, by about half of its enthalpy's mean size, so a lack of growth, or etching, may be false even where they agree. This model missed our pass mark against published processes (70% of each outcome right, and temperatures within 50 K, better than guessing their median and 75% in order). So did an earlier version, whose cases guided its changes. It ran at its own doses, on flat faces, and is fitted to no case, but wasn't built blind to any. Growth counted, self-limited or not, at any temperature that the paper tried, unless one foreign solid stayed favoured. The figures are rev-vdW-DF2's. Its new cases are too few for a pass. Of 6 processes that grew the metal, it grew it in 3, but all of those are just old cases with one more dose. In 6 that grew an oxide or a nitride, it grew no metal, but nothing else either. For 7 precursors, its temperatures of decomposition were a mean 219 K from the published ones (42% of the absolute temperature; +162 K with its sign), or 120 K (23%; +40 K) if their carbon can become graphite, against 85 K for guessing their median. Many of the published ones are only upper bounds, and one is disputed. On the old cases, which are no test of the changes, it grew the metal in 19 of the 24 that did (RPBE in 4, and rev-vdW-DF2 in 2 if every adsorbate crowds every other), and wrongly in 3 of the 11 that didn't. It was off by 78 K (16%; +58 K) in 18 lowest reported temperatures of growth, against 47 K for guessing, and by 267 K (50%; +255 K) in 8 of decomposition, or 126 K (24%; +37 K) with graphite, against 86 K. Temperatures outside 50 to 650 °C count as those ends, and without graphite 9 of the 15 precursors didn't decompose below 650 °C. Most of the processes that grew the metal burn the ligands of Ru, Rh or Ir, and none confirms the model's growth from a chloride, or of a silicide or an aluminide. The model also missed our pass mark on published processes for Co, Cu, Ni, Pt, W and four nitrides, with no silicide or aluminide among them. They were listed beforehand, but the model was then changed after runs on closely related cycles, and a few weren't calculated. In rev-vdW-DF2 it grew the metal in 13 of 15 that did (7 if every adsorbate crowds every other, and 4 in RPBE), though two of those were only a Cu precursor's own decomposition. The count stayed at 13 until more of nitrogen's steps were added, which made it 14, but that came after these results had been seen, so the gain is no test. It grew the metal in just 2 of 12 more that had been set aside as poorer tests. It grew a conducting nitride in 2 of 10 that did, and only from 450 °C. Of 28 that gave an oxide, another nitride or nothing, it wrongly grew the conductor in 11 (4 with that crowding), and nothing in 14. With O₂ or O₃ as the only co-reactant, all 12 processes of Co, Cu, Ni and W really gave oxides, but it gave the metal in 7. It was off by a mean 122 K (23% of the absolute temperature; +89 K with its sign) in 11 lowest reported temperatures of growth, most of all on the nitrides, against 79 K for guessing their median. In 11 temperatures of decomposition, many only bounds and none on Cu or Ni, it was off by 264 K (51%; +264 K), or 135 K (26%; +84 K) with graphite, against 66 K. Those figures count as 650 °C the 2 that didn't grow below that, and the 7 that didn't decompose (1 with graphite)."], "members": [{"member": "NiAl(100)", "note": "As the precursor lands, a ligand already lets go of much of its hold on the metal, so its binding includes that, and its first barriers aren't those of the whole molecule. Whether a search finds such a form is partly chance, and can make similar precursors' binding differ by over 2 eV. The precursor's carbon has no sink in the model's main runs, so any that stays shuts the face, and limits the growth by assumption. A lack of deposition by the precursor alone, or a window's upper end, is therefore no sign that it's stable. In the other limit, if its carbon can also become graphite with no barrier, which may be too easy, the precursor alone still stops up to 650 °C in rev-vdW-DF2. Other residues, or fragments that don't reach bare C, can still shut the face, so that is no sign of stability either. Near or below the simulated amounts of O*, DFT's layers rebuild the face or react, so their saturation is unsure, and a real face may go on reacting.", "rev-vdW-DF2": 0.0, "r²SCAN+rVV10": 0.0, "optB88-vdW": 0.0, "RPBE": 0.0}, {"member": "NiAl(110)", "note": "The precursor's carbon has no sink in the model's main runs, so any that stays shuts the face, and limits the growth by assumption. A lack of deposition by the precursor alone, or a window's upper end, is therefore no sign that it's stable. In the other limit, if its carbon can also become graphite with no barrier, which may be too easy, the precursor alone still stops up to 650 °C in rev-vdW-DF2. Other residues, or fragments that don't reach bare C, can still shut the face, so that is no sign of stability either. Near or below the simulated amounts of O*, DFT's layers rebuild the face or react, so their saturation is unsure, and a real face may go on reacting.", "rev-vdW-DF2": 0.0, "r²SCAN+rVV10": 0.0, "optB88-vdW": 0.0, "RPBE": 0.0}, {"member": "Ni₂Al₃(10-11)", "note": "As the precursor lands, a ligand already lets go of much of its hold on the metal, so its binding includes that, and its first barriers aren't those of the whole molecule. Whether a search finds such a form is partly chance, and can make similar precursors' binding differ by over 2 eV. The precursor's carbon has no sink in the model's main runs, so any that stays shuts the face, and limits the growth by assumption. A lack of deposition by the precursor alone, or a window's upper end, is therefore no sign that it's stable. In the other limit, if its carbon can also become graphite with no barrier, which may be too easy, the precursor alone still stops up to 650 °C in rev-vdW-DF2. Other residues, or fragments that don't reach bare C, can still shut the face, so that is no sign of stability either. Near or below the simulated amounts of O*, DFT's layers rebuild the face or react, so their saturation is unsure, and a real face may go on reacting.", "rev-vdW-DF2": 0.0, "r²SCAN+rVV10": 0.0, "optB88-vdW": 0.0, "RPBE": 0.0}], "agreement": {"margin": 25.0, "all methods but RPBE": {"on_each_member's_sign": {"agree": 0, "disagree": 0, "too_close_to_tell": 3}, "on_each_pair's_order": {"agree": 0, "disagree": 0, "too_close_to_tell": 3}}, "all methods": {"on_each_member's_sign": {"agree": 0, "disagree": 0, "too_close_to_tell": 3}, "on_each_pair's_order": {"agree": 0, "disagree": 0, "too_close_to_tell": 3}}, "r²SCAN+rVV10 against rev-vdW-DF2": {"on_each_member's_sign": {"agree": 0, "disagree": 0, "too_close_to_tell": 3}, "on_each_pair's_order": {"agree": 0, "disagree": 0, "too_close_to_tell": 3}, "mean_difference": 0.0, "mean_absolute_difference_as_percent_of_the_mean_size": null, "mean_absolute_difference_in_changes_between_members_as_percent_of_their_mean_size": null}, "optB88-vdW against rev-vdW-DF2": {"on_each_member's_sign": {"agree": 0, "disagree": 0, "too_close_to_tell": 3}, "on_each_pair's_order": {"agree": 0, "disagree": 0, "too_close_to_tell": 3}, "mean_difference": 0.0, "mean_absolute_difference_as_percent_of_the_mean_size": null, "mean_absolute_difference_in_changes_between_members_as_percent_of_their_mean_size": null}, "RPBE against rev-vdW-DF2": {"on_each_member's_sign": {"agree": 0, "disagree": 0, "too_close_to_tell": 3}, "on_each_pair's_order": {"agree": 0, "disagree": 0, "too_close_to_tell": 3}, "mean_difference": 0.0, "mean_absolute_difference_as_percent_of_the_mean_size": null, "mean_absolute_difference_in_changes_between_members_as_percent_of_their_mean_size": null}}}]}